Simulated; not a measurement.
{"series": "Thermal ALD from MoO2I2 and H2", "what_changes": "the film or its face", "about": "These values are gathered from the members' own records, and the series may have further members that aren't given here. A pair of members is compared in the methods that have both. The methods disagree on it if two put it in opposite orders, each by more than any stated margin, and it's otherwise too close to tell if one is within that margin. Signs are counted likewise. A percentage is null where the mean size is within the margin. Agreement between methods doesn't show that they're right.", "quantities": [{"quantity": "the lowest temperature at which the film grows, limited or not, in K", "methods_and_checks": ["Our own mean-field simulations of thermal ALD on one face of the film, every 25 °C from 50 to 650 °C, with rate constants from plane-wave DFT: rev-vdW-DF2's structures and vibrations, and each functional's single points. Doses are 10 Pa of the precursor for 2 s and 100 Pa of each co-reactant for 10 s. optB88-vdW is close kin to rev-vdW-DF2, and RPBE has no dispersion, which can give a molecule a false barrier to landing. The model has only the film's own surface and buries free carbon only where a quantity says so, so it can miss the decomposition that ends a real window. It assumes that by-products never return, so that an uphill cycle can run, that a dose of Si or B limits itself, and that just one layer of a compound film can react in a cycle, and mixes freely. It also assumes that H and a co-reactant's own species don't crowd the precursor's, though in DFT's layers they do. Many windows rest on that, so a note gives rev-vdW-DF2's value with shared crowding where it differs. Each cycle has its own list of steps, whose choice can change a carbon-bearing precursor's growth hundreds of times, and decide whether there is any. A full layer can jam, since a step's products need their whole size in it, which can give a false lack of growth. Growth can be very sensitive to those sizes: making one residue 7% smaller cut one cycle's a hundredfold, and giving fragments that differ only in H their own sizes, in place of one, moved some onsets by over 200 K, in several functionals alike. Growth counts as the film's where it's near its composition, the precursor doesn't go on depositing with its residues, and no one foreign solid stays favoured, with over one atom a nm² of its foreign elements on the face, through all the doses (in unlimited growth, the precursor's) of the last cycle, or of most of the last ones where they swing. One usually is after some dose, so a real film may be impure. Growth doesn't count as self-limited where a longer dose of the precursor, or of a co-reactant with Al or Zn, was found to raise the deposit steeply, to several layers. All four functionals put every checked deposition from a halide, a carbonyl or RuO4 too far uphill, by about half of its enthalpy's mean size, so a lack of growth, or etching, may be false even where they agree. This model missed our pass mark against published processes (70% of each outcome right, and temperatures within 50 K, better than guessing their median and 75% in order). So did an earlier version, whose cases guided its changes. It ran at its own doses, on flat faces, and is fitted to no case, but wasn't built blind to any. Growth counted, self-limited or not, at any temperature that the paper tried, unless one foreign solid stayed favoured. The figures are rev-vdW-DF2's. Its new cases are too few for a pass. Of 6 processes that grew the metal, it grew it in 3, but all of those are just old cases with one more dose. In 6 that grew an oxide or a nitride, it grew no metal, but nothing else either. For 7 precursors, its temperatures of decomposition were a mean 219 K from the published ones (42% of the absolute temperature; +162 K with its sign), or 120 K (23%; +40 K) if their carbon can become graphite, against 85 K for guessing their median. Many of the published ones are only upper bounds, and one is disputed. On the old cases, which are no test of the changes, it grew the metal in 19 of the 24 that did (RPBE in 4, and rev-vdW-DF2 in 2 if every adsorbate crowds every other), and wrongly in 3 of the 11 that didn't. It was off by 78 K (16%; +58 K) in 18 lowest reported temperatures of growth, against 47 K for guessing, and by 267 K (50%; +255 K) in 8 of decomposition, or 126 K (24%; +37 K) with graphite, against 86 K. Temperatures outside 50 to 650 °C count as those ends, and without graphite 9 of the 15 precursors didn't decompose below 650 °C. Most of the processes that grew the metal burn the ligands of Ru, Rh or Ir, and none confirms the model's growth from a chloride, or of a silicide or an aluminide. The model also missed our pass mark on published processes for Co, Cu, Ni, Pt, W and four nitrides, with no silicide or aluminide among them. They were listed beforehand, but the model was then changed after runs on closely related cycles, and a few weren't calculated. In rev-vdW-DF2 it grew the metal in 13 of 15 that did (7 if every adsorbate crowds every other, and 4 in RPBE), though two of those were only a Cu precursor's own decomposition. The count stayed at 13 until more of nitrogen's steps were added, which made it 14, but that came after these results had been seen, so the gain is no test. It grew the metal in just 2 of 12 more that had been set aside as poorer tests. It grew a conducting nitride in 2 of 10 that did, and only from 450 °C. Of 28 that gave an oxide, another nitride or nothing, it wrongly grew the conductor in 11 (4 with that crowding), and nothing in 14. With O₂ or O₃ as the only co-reactant, all 12 processes of Co, Cu, Ni and W really gave oxides, but it gave the metal in 7. It was off by a mean 122 K (23% of the absolute temperature; +89 K with its sign) in 11 lowest reported temperatures of growth, most of all on the nitrides, against 79 K for guessing their median. In 11 temperatures of decomposition, many only bounds and none on Cu or Ni, it was off by 264 K (51%; +264 K), or 135 K (26%; +84 K) with graphite, against 66 K. Those figures count as 650 °C the 2 that didn't grow below that, and the 7 that didn't decompose (1 with graphite)."], "members": [{"member": "Mo(110)", "note": "None up to 923 K in rev-vdW-DF2, r²SCAN+rVV10, optB88-vdW and RPBE. In rev-vdW-DF2 MoO2I2's dose is over 10,000 times its vapour pressure at 50 to 75 °C, so it would probably just condense there. The model doesn't let it, so any growth there may be false. Near or below the simulated amounts of O*, DFT's layers rebuild the face or react, so their saturation is unsure, and a real face may go on reacting."}, {"member": "Mo(111)", "note": "None up to 923 K in rev-vdW-DF2 and RPBE. MoO2I or MoO3 leaves as fast as its vapour pressure in the model allows at 500 to 550 and 650 °C in rev-vdW-DF2; 550 °C in r²SCAN+rVV10; 525 to 650 °C in optB88-vdW. That rate is an upper bound, and the pressure can be several powers of ten off, so any etching, onset or end of growth there is unsure. In rev-vdW-DF2 MoO2I2's dose is over 10,000 times its vapour pressure at 50 to 75 °C, so it would probably just condense there. The model doesn't let it, so any growth there may be false. In rev-vdW-DF2 at 325 to 650 °C the cycles leave over 1.5 units of adsorbed oxide on each nm². Its crowding is from DFT's layers, which from 5 or 6 units a nm² are two storeys of linked oxide, so a real face may go on oxidising. Those curves are unsure among O*, and any oxyhalides keep their footprints. ", "r²SCAN+rVV10": 748.0, "optB88-vdW": 898.0}, {"member": "Mo(321)", "note": "None up to 923 K in optB88-vdW and RPBE. In RPBE it may lie at a temperature above 673 K whose equations couldn't be integrated. With shared crowding, 898 K. The cycles already deposit from 723 K in rev-vdW-DF2 (solid MoO2), 798 K in r²SCAN+rVV10 (solid MoO2) and 773 K in optB88-vdW (solid MoO2), and only the favouring of that solid keeps this from counting. How much of it would form wasn't calculated. In the model all sites are alike, and each fragment and top has the best place that was found, so on this face every site can act as the step's edge, and the terraces have no paths of their own. MoO3 or MoOI2 leaves as fast as its vapour pressure in the model allows at 650 °C in rev-vdW-DF2; 400 to 425 °C in r²SCAN+rVV10. That rate is an upper bound, and the pressure can be several powers of ten off, so any etching, onset or end of growth there is unsure. In rev-vdW-DF2 MoO2I2's dose is over 10,000 times its vapour pressure at 50 to 75 °C, so it would probably just condense there. The model doesn't let it, so any growth there may be false. Near or below the simulated amounts of O*, DFT's layers rebuild the face or react, so their saturation is unsure, and a real face may go on reacting.", "rev-vdW-DF2": 873.0, "r²SCAN+rVV10": 923.0}]}, {"quantity": "the lowest temperature at which the precursor by itself goes on depositing its metal, or a carbide, nitride, oxide or phosphide of it, in K", "methods_and_checks": ["Our own mean-field simulations of thermal ALD on one face of the film, every 25 °C from 50 to 650 °C, with rate constants from plane-wave DFT: rev-vdW-DF2's structures and vibrations, and each functional's single points. Doses are 10 Pa of the precursor for 2 s and 100 Pa of each co-reactant for 10 s. optB88-vdW is close kin to rev-vdW-DF2, and RPBE has no dispersion, which can give a molecule a false barrier to landing. The model has only the film's own surface and buries free carbon only where a quantity says so, so it can miss the decomposition that ends a real window. It assumes that by-products never return, so that an uphill cycle can run, that a dose of Si or B limits itself, and that just one layer of a compound film can react in a cycle, and mixes freely. It also assumes that H and a co-reactant's own species don't crowd the precursor's, though in DFT's layers they do. Many windows rest on that, so a note gives rev-vdW-DF2's value with shared crowding where it differs. Each cycle has its own list of steps, whose choice can change a carbon-bearing precursor's growth hundreds of times, and decide whether there is any. A full layer can jam, since a step's products need their whole size in it, which can give a false lack of growth. Growth can be very sensitive to those sizes: making one residue 7% smaller cut one cycle's a hundredfold, and giving fragments that differ only in H their own sizes, in place of one, moved some onsets by over 200 K, in several functionals alike. Growth counts as the film's where it's near its composition, the precursor doesn't go on depositing with its residues, and no one foreign solid stays favoured, with over one atom a nm² of its foreign elements on the face, through all the doses (in unlimited growth, the precursor's) of the last cycle, or of most of the last ones where they swing. One usually is after some dose, so a real film may be impure. Growth doesn't count as self-limited where a longer dose of the precursor, or of a co-reactant with Al or Zn, was found to raise the deposit steeply, to several layers. All four functionals put every checked deposition from a halide, a carbonyl or RuO4 too far uphill, by about half of its enthalpy's mean size, so a lack of growth, or etching, may be false even where they agree. This model missed our pass mark against published processes (70% of each outcome right, and temperatures within 50 K, better than guessing their median and 75% in order). So did an earlier version, whose cases guided its changes. It ran at its own doses, on flat faces, and is fitted to no case, but wasn't built blind to any. Growth counted, self-limited or not, at any temperature that the paper tried, unless one foreign solid stayed favoured. The figures are rev-vdW-DF2's. Its new cases are too few for a pass. Of 6 processes that grew the metal, it grew it in 3, but all of those are just old cases with one more dose. In 6 that grew an oxide or a nitride, it grew no metal, but nothing else either. For 7 precursors, its temperatures of decomposition were a mean 219 K from the published ones (42% of the absolute temperature; +162 K with its sign), or 120 K (23%; +40 K) if their carbon can become graphite, against 85 K for guessing their median. Many of the published ones are only upper bounds, and one is disputed. On the old cases, which are no test of the changes, it grew the metal in 19 of the 24 that did (RPBE in 4, and rev-vdW-DF2 in 2 if every adsorbate crowds every other), and wrongly in 3 of the 11 that didn't. It was off by 78 K (16%; +58 K) in 18 lowest reported temperatures of growth, against 47 K for guessing, and by 267 K (50%; +255 K) in 8 of decomposition, or 126 K (24%; +37 K) with graphite, against 86 K. Temperatures outside 50 to 650 °C count as those ends, and without graphite 9 of the 15 precursors didn't decompose below 650 °C. Most of the processes that grew the metal burn the ligands of Ru, Rh or Ir, and none confirms the model's growth from a chloride, or of a silicide or an aluminide. The model also missed our pass mark on published processes for Co, Cu, Ni, Pt, W and four nitrides, with no silicide or aluminide among them. They were listed beforehand, but the model was then changed after runs on closely related cycles, and a few weren't calculated. In rev-vdW-DF2 it grew the metal in 13 of 15 that did (7 if every adsorbate crowds every other, and 4 in RPBE), though two of those were only a Cu precursor's own decomposition. The count stayed at 13 until more of nitrogen's steps were added, which made it 14, but that came after these results had been seen, so the gain is no test. It grew the metal in just 2 of 12 more that had been set aside as poorer tests. It grew a conducting nitride in 2 of 10 that did, and only from 450 °C. Of 28 that gave an oxide, another nitride or nothing, it wrongly grew the conductor in 11 (4 with that crowding), and nothing in 14. With O₂ or O₃ as the only co-reactant, all 12 processes of Co, Cu, Ni and W really gave oxides, but it gave the metal in 7. It was off by a mean 122 K (23% of the absolute temperature; +89 K with its sign) in 11 lowest reported temperatures of growth, most of all on the nitrides, against 79 K for guessing their median. In 11 temperatures of decomposition, many only bounds and none on Cu or Ni, it was off by 264 K (51%; +264 K), or 135 K (26%; +84 K) with graphite, against 66 K. Those figures count as 650 °C the 2 that didn't grow below that, and the 7 that didn't decompose (1 with graphite)."], "members": [{"member": "Mo(110)", "note": "None up to 923 K in rev-vdW-DF2, r²SCAN+rVV10, optB88-vdW and RPBE. In rev-vdW-DF2 MoO2I2's dose is over 10,000 times its vapour pressure at 50 to 75 °C, so it would probably just condense there. The model doesn't let it, so any growth there may be false. Near or below the simulated amounts of O*, DFT's layers rebuild the face or react, so their saturation is unsure, and a real face may go on reacting."}, {"member": "Mo(111)", "note": "None up to 923 K in RPBE. MoO2I or MoO3 leaves as fast as its vapour pressure in the model allows at 550 and 650 °C in rev-vdW-DF2; 550 to 650 °C in optB88-vdW. That rate is an upper bound, and the pressure can be several powers of ten off, so any etching, onset or end of growth there is unsure. In rev-vdW-DF2 MoO2I2's dose is over 10,000 times its vapour pressure at 50 to 75 °C, so it would probably just condense there. The model doesn't let it, so any growth there may be false. In rev-vdW-DF2 at 325 to 650 °C the cycles leave over 1.5 units of adsorbed oxide on each nm². Its crowding is from DFT's layers, which from 5 or 6 units a nm² are two storeys of linked oxide, so a real face may go on oxidising. Those curves are unsure among O*, and any oxyhalides keep their footprints. ", "rev-vdW-DF2": 523.0, "r²SCAN+rVV10": 573.0, "optB88-vdW": 498.0}, {"member": "Mo(321)", "note": "None up to 923 K in r²SCAN+rVV10 and RPBE. In RPBE it may lie at a temperature above 673 K whose equations couldn't be integrated. In the model all sites are alike, and each fragment and top has the best place that was found, so on this face every site can act as the step's edge, and the terraces have no paths of their own. MoO3 leaves as fast as its vapour pressure in the model allows at 650 °C in rev-vdW-DF2. That rate is an upper bound, and the pressure can be several powers of ten off, so any etching, onset or end of growth there is unsure. In rev-vdW-DF2 MoO2I2's dose is over 10,000 times its vapour pressure at 50 to 75 °C, so it would probably just condense there. The model doesn't let it, so any growth there may be false. Near or below the simulated amounts of O*, DFT's layers rebuild the face or react, so their saturation is unsure, and a real face may go on reacting.", "rev-vdW-DF2": 523.0, "optB88-vdW": 523.0}], "agreement": {"margin": 25.0, "all methods": {"on_each_member's_sign": {"agree": 2, "disagree": 0}, "on_each_pair's_order": {"agree": 0, "disagree": 0, "too_close_to_tell": 1}}, "optB88-vdW against rev-vdW-DF2": {"on_each_member's_sign": {"agree": 2, "disagree": 0}, "on_each_pair's_order": {"agree": 0, "disagree": 0, "too_close_to_tell": 1}, "mean_difference": -12.5, "mean_absolute_difference_as_percent_of_the_mean_size": 2.4, "mean_absolute_difference_in_changes_between_members_as_percent_of_their_mean_size": null}}}, {"quantity": "the width of the film's window of self-limited growth up to 400 °C, in K (25 for each temperature in it)", "methods_and_checks": ["Our own mean-field simulations of thermal ALD on one face of the film, every 25 °C from 50 to 650 °C, with rate constants from plane-wave DFT: rev-vdW-DF2's structures and vibrations, and each functional's single points. Doses are 10 Pa of the precursor for 2 s and 100 Pa of each co-reactant for 10 s. optB88-vdW is close kin to rev-vdW-DF2, and RPBE has no dispersion, which can give a molecule a false barrier to landing. The model has only the film's own surface and buries free carbon only where a quantity says so, so it can miss the decomposition that ends a real window. It assumes that by-products never return, so that an uphill cycle can run, that a dose of Si or B limits itself, and that just one layer of a compound film can react in a cycle, and mixes freely. It also assumes that H and a co-reactant's own species don't crowd the precursor's, though in DFT's layers they do. Many windows rest on that, so a note gives rev-vdW-DF2's value with shared crowding where it differs. Each cycle has its own list of steps, whose choice can change a carbon-bearing precursor's growth hundreds of times, and decide whether there is any. A full layer can jam, since a step's products need their whole size in it, which can give a false lack of growth. Growth can be very sensitive to those sizes: making one residue 7% smaller cut one cycle's a hundredfold, and giving fragments that differ only in H their own sizes, in place of one, moved some onsets by over 200 K, in several functionals alike. Growth counts as the film's where it's near its composition, the precursor doesn't go on depositing with its residues, and no one foreign solid stays favoured, with over one atom a nm² of its foreign elements on the face, through all the doses (in unlimited growth, the precursor's) of the last cycle, or of most of the last ones where they swing. One usually is after some dose, so a real film may be impure. Growth doesn't count as self-limited where a longer dose of the precursor, or of a co-reactant with Al or Zn, was found to raise the deposit steeply, to several layers. All four functionals put every checked deposition from a halide, a carbonyl or RuO4 too far uphill, by about half of its enthalpy's mean size, so a lack of growth, or etching, may be false even where they agree. This model missed our pass mark against published processes (70% of each outcome right, and temperatures within 50 K, better than guessing their median and 75% in order). So did an earlier version, whose cases guided its changes. It ran at its own doses, on flat faces, and is fitted to no case, but wasn't built blind to any. Growth counted, self-limited or not, at any temperature that the paper tried, unless one foreign solid stayed favoured. The figures are rev-vdW-DF2's. Its new cases are too few for a pass. Of 6 processes that grew the metal, it grew it in 3, but all of those are just old cases with one more dose. In 6 that grew an oxide or a nitride, it grew no metal, but nothing else either. For 7 precursors, its temperatures of decomposition were a mean 219 K from the published ones (42% of the absolute temperature; +162 K with its sign), or 120 K (23%; +40 K) if their carbon can become graphite, against 85 K for guessing their median. Many of the published ones are only upper bounds, and one is disputed. On the old cases, which are no test of the changes, it grew the metal in 19 of the 24 that did (RPBE in 4, and rev-vdW-DF2 in 2 if every adsorbate crowds every other), and wrongly in 3 of the 11 that didn't. It was off by 78 K (16%; +58 K) in 18 lowest reported temperatures of growth, against 47 K for guessing, and by 267 K (50%; +255 K) in 8 of decomposition, or 126 K (24%; +37 K) with graphite, against 86 K. Temperatures outside 50 to 650 °C count as those ends, and without graphite 9 of the 15 precursors didn't decompose below 650 °C. Most of the processes that grew the metal burn the ligands of Ru, Rh or Ir, and none confirms the model's growth from a chloride, or of a silicide or an aluminide. The model also missed our pass mark on published processes for Co, Cu, Ni, Pt, W and four nitrides, with no silicide or aluminide among them. They were listed beforehand, but the model was then changed after runs on closely related cycles, and a few weren't calculated. In rev-vdW-DF2 it grew the metal in 13 of 15 that did (7 if every adsorbate crowds every other, and 4 in RPBE), though two of those were only a Cu precursor's own decomposition. The count stayed at 13 until more of nitrogen's steps were added, which made it 14, but that came after these results had been seen, so the gain is no test. It grew the metal in just 2 of 12 more that had been set aside as poorer tests. It grew a conducting nitride in 2 of 10 that did, and only from 450 °C. Of 28 that gave an oxide, another nitride or nothing, it wrongly grew the conductor in 11 (4 with that crowding), and nothing in 14. With O₂ or O₃ as the only co-reactant, all 12 processes of Co, Cu, Ni and W really gave oxides, but it gave the metal in 7. It was off by a mean 122 K (23% of the absolute temperature; +89 K with its sign) in 11 lowest reported temperatures of growth, most of all on the nitrides, against 79 K for guessing their median. In 11 temperatures of decomposition, many only bounds and none on Cu or Ni, it was off by 264 K (51%; +264 K), or 135 K (26%; +84 K) with graphite, against 66 K. Those figures count as 650 °C the 2 that didn't grow below that, and the 7 that didn't decompose (1 with graphite)."], "members": [{"member": "Mo(110)", "note": "In rev-vdW-DF2 MoO2I2's dose is over 10,000 times its vapour pressure at 50 to 75 °C, so it would probably just condense there. The model doesn't let it, so any growth there may be false. Near or below the simulated amounts of O*, DFT's layers rebuild the face or react, so their saturation is unsure, and a real face may go on reacting.", "rev-vdW-DF2": 0.0, "r²SCAN+rVV10": 0.0, "optB88-vdW": 0.0, "RPBE": 0.0}, {"member": "Mo(111)", "note": "MoO2I or MoO3 leaves as fast as its vapour pressure in the model allows at 500 to 550 and 650 °C in rev-vdW-DF2; 550 °C in r²SCAN+rVV10; 525 to 650 °C in optB88-vdW. That rate is an upper bound, and the pressure can be several powers of ten off, so any etching, onset or end of growth there is unsure. In rev-vdW-DF2 MoO2I2's dose is over 10,000 times its vapour pressure at 50 to 75 °C, so it would probably just condense there. The model doesn't let it, so any growth there may be false. In rev-vdW-DF2 at 325 to 650 °C the cycles leave over 1.5 units of adsorbed oxide on each nm². Its crowding is from DFT's layers, which from 5 or 6 units a nm² are two storeys of linked oxide, so a real face may go on oxidising. Those curves are unsure among O*, and any oxyhalides keep their footprints. ", "rev-vdW-DF2": 0.0, "r²SCAN+rVV10": 0.0, "optB88-vdW": 0.0, "RPBE": 0.0}, {"member": "Mo(321)", "note": "In the model all sites are alike, and each fragment and top has the best place that was found, so on this face every site can act as the step's edge, and the terraces have no paths of their own. MoO3 or MoOI2 leaves as fast as its vapour pressure in the model allows at 650 °C in rev-vdW-DF2; 400 to 425 °C in r²SCAN+rVV10. That rate is an upper bound, and the pressure can be several powers of ten off, so any etching, onset or end of growth there is unsure. In rev-vdW-DF2 MoO2I2's dose is over 10,000 times its vapour pressure at 50 to 75 °C, so it would probably just condense there. The model doesn't let it, so any growth there may be false. Near or below the simulated amounts of O*, DFT's layers rebuild the face or react, so their saturation is unsure, and a real face may go on reacting.", "rev-vdW-DF2": 0.0, "r²SCAN+rVV10": 0.0, "optB88-vdW": 0.0, "RPBE": 0.0}], "agreement": {"margin": 25.0, "all methods but RPBE": {"on_each_member's_sign": {"agree": 0, "disagree": 0, "too_close_to_tell": 3}, "on_each_pair's_order": {"agree": 0, "disagree": 0, "too_close_to_tell": 3}}, "all methods": {"on_each_member's_sign": {"agree": 0, "disagree": 0, "too_close_to_tell": 3}, "on_each_pair's_order": {"agree": 0, "disagree": 0, "too_close_to_tell": 3}}, "r²SCAN+rVV10 against rev-vdW-DF2": {"on_each_member's_sign": {"agree": 0, "disagree": 0, "too_close_to_tell": 3}, "on_each_pair's_order": {"agree": 0, "disagree": 0, "too_close_to_tell": 3}, "mean_difference": 0.0, "mean_absolute_difference_as_percent_of_the_mean_size": null, "mean_absolute_difference_in_changes_between_members_as_percent_of_their_mean_size": null}, "optB88-vdW against rev-vdW-DF2": {"on_each_member's_sign": {"agree": 0, "disagree": 0, "too_close_to_tell": 3}, "on_each_pair's_order": {"agree": 0, "disagree": 0, "too_close_to_tell": 3}, "mean_difference": 0.0, "mean_absolute_difference_as_percent_of_the_mean_size": null, "mean_absolute_difference_in_changes_between_members_as_percent_of_their_mean_size": null}, "RPBE against rev-vdW-DF2": {"on_each_member's_sign": {"agree": 0, "disagree": 0, "too_close_to_tell": 3}, "on_each_pair's_order": {"agree": 0, "disagree": 0, "too_close_to_tell": 3}, "mean_difference": 0.0, "mean_absolute_difference_as_percent_of_the_mean_size": null, "mean_absolute_difference_in_changes_between_members_as_percent_of_their_mean_size": null}}}]}